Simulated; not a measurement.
{"property": "nucleation of a metal on a surface: a small cluster, flat against heaped", "metal": "In", "atoms": 3, "substrate": "bare RuAl(110)", "series": ["In clusters on bare RuAl(110), by the number of atoms", "Clusters of 3 atoms on bare RuAl(110), by the metal", "Clusters of 3 In atoms, by the substrate"], "slab": "The slab was cut from the bulk crystal, with 4 atomic layers. The lowest 2 are held at the bulk's places. Its cell has 64 atoms. In r²SCAN+rVV10 this slab is slightly lower with weak magnetic moments, which may be an artefact of the functional.", "method": "Plane-wave PAW DFT, with a dipole correction, a 3×3 k-mesh and 0.15 eV of Gaussian smearing, from which the energies are extrapolated to none. PBEsol (cutoff 420 eV) chose the structures. r²SCAN+rVV10 (450 eV) and RPBE (420 eV) relaxed those again wherever they give a value, with no wider search. All are on r²SCAN+rVV10's lattice. In the DFT code each final energy had a search for lower electronic states with collinear spins, which doesn't try every magnetic order. There is no spin–orbit, zero-point or thermal term, and no vibrations were calculated. The free atom is in each method's lowest state, which needn't be the real atom's.", "search": "The learned potentials PET-MAD-S v1.6.0 and PET-OMat-S v1.0.0 (with D3) and a third one relaxed 370 random, grown and altered starts, and any that split or came within 4.3 Å of its periodic image was dropped. PBEsol at 420 eV on a 2×2 k-mesh shifted off Γ began to relax 11 of their low structures, and went on with 5, of which 2 had the full settings. A potential also chose some of the relaxations' steps, but every structure here ends on DFT's own forces (at most 0.06 eV/Å, or 0.08 in the other relaxed methods).", "definitions": "A cluster is heaped if an atom sits on top of others, or stands over 1.2 Å above one and clearly further from the slab, so an upright one counts. Any other is called flat, and can be tilted, puckered or even three-dimensional. Either may be a saddle. One under which a bond of the slab has parted counts apart, as reacted. Reactions, alloying and defects weren't searched for. But for their difference, the energies are of the lower of flat and heaped, and a positive binding is a gain.", "known_errors": "This method missed our own marks against measurements. In r²SCAN+rVV10, dimers' binding on metals had a median error of 47% (0.09 eV; always guessing the measured median gives 34%), too strong in 6 of 14, with the right sign in 10 of 11 changes over 0.1 eV. Lone atoms' binding, nearly all on metals, had a median error of 26% (0.53 eV; always guessing the measured median gives 15%), too strong in 21 of 26, with the right sign in 48 of 62 changes over 0.1 eV. Whether the flat cluster of six is the lower gave the observed wetting in 50 of 59 pairs, and wrongly said 'wets' in 9 and 'does not wet' in 0, while guessing that metals alone are wetted gets 50. No nitride, silica or passivated face was among these. A search of twice the effort from another seed, on 25 random pairs of this sort, ended over 0.1 eV lower for 8 of 129 structures and as much higher for 1 (by at most 1.2 eV, or 11% of that one's binding against free atoms). It found 6 forms that the first hadn't, and missed 3. With a denser mesh (and a metal one layer thicker) or a wider sheet, the binding per atom of 12 clusters of four against free atoms moved by at most 0.09 eV (2%). Heaped less flat moved by at most 0.11 eV (10% of its mean size), but for one case whose new search missed the lowest heap, by 2.0 eV.", "doubts": ["Some of these results are doubtful; see the notes after them."], "energies_eV": {"heaped less flat, for the whole cluster (positive if flat is lower)": {"PBEsol": 1.36, "r²SCAN+rVV10": 1.42, "RPBE": 1.02}, "binding per atom, against lone adatoms": {"PBEsol": 0.01, "r²SCAN+rVV10": 0.04, "RPBE": -0.01}, "binding of the last atom, against a lone adatom": {"PBEsol": 0.01, "r²SCAN+rVV10": 0.05, "RPBE": -0.02}, "binding per atom, against free atoms": {"PBEsol": 3.57, "r²SCAN+rVV10": 3.56, "RPBE": 2.7}}, "agreement_on_the_sign": {"heaped less flat, for the whole cluster (positive if flat is lower)": "all 3 methods agree", "binding per atom, against lone adatoms": "too close to tell, as a value is within 0.04 eV of zero"}, "structures_in_PBEsol": {"surface_cell_ang": [[11.91, 0.0], [-5.95, 8.42]], "flat": {"shape": "a line", "raised_atoms": 0, "distances_between_neighbours_ang": [3.12, 3.12], "each_atom's_nearest_in_the_slab_ang": ["Ru 2.62, Ru 2.77", "Ru 2.69, Ru 2.69", "Ru 2.62, Ru 2.77"], "heights_over_the_clean_slab's_highest_atom_but_H_ang": [2.25, 2.27, 2.25], "largest_move_of_a_slab_atom_but_H_ang": 0.08, "bader_charge_e": 0.71, "atoms'_Hirshfeld_moments_muB": [0.0, 0.0, 0.0], "moment_of_the_cell_muB": 0.0, "work_function_eV": 4.2, "binding_within_the_cluster_lifted_off_and_frozen_eV": 2.99, "binding_of_that_frozen_cluster_to_the_slab_eV": 7.71, "distance_to_its_periodic_image_ang": 5.7, "atoms_from_its_middle_ang": ["In -3.12 0.00 -0.01", "In 0.00 0.00 0.01", "In 3.12 0.00 -0.01"], "nearest_slab_atoms_ang": ["Ru 4.51 0.00 -2.22", "Ru -4.51 0.00 -2.22", "Ru -1.48 0.00 -2.23", "Ru 1.48 0.00 -2.23", "Al -2.99 -2.11 -2.29", "Al 2.99 2.11 -2.29", "Al 2.99 -2.11 -2.29", "Al -2.99 2.11 -2.29", "Al 0.00 -2.13 -2.30", "Al 0.00 2.13 -2.30"]}, "heaped": {"shape": "planar", "raised_atoms": 1, "distances_between_neighbours_ang": [2.91, 2.91, 3.62], "each_atom's_nearest_in_the_slab_ang": ["Ru 2.57, Ru 2.76", "Ru 2.57, Ru 2.76", "Ru 4.37"], "heights_over_the_clean_slab's_highest_atom_but_H_ang": [2.2, 2.2, 4.48], "largest_move_of_a_slab_atom_but_H_ang": 0.15, "bader_charge_e": 0.57, "atoms'_Hirshfeld_moments_muB": [0.0, 0.0, 0.0], "moment_of_the_cell_muB": 0.0, "work_function_eV": 3.89, "binding_within_the_cluster_lifted_off_and_frozen_eV": 3.38, "binding_of_that_frozen_cluster_to_the_slab_eV": 5.96, "distance_to_its_periodic_image_ang": 8.3, "atoms_from_its_middle_ang": ["In 1.81 -0.05 -0.76", "In -1.81 -0.05 -0.76", "In 0.00 0.10 1.52"], "nearest_slab_atoms_ang": ["Ru -3.09 -0.06 -2.99", "Ru 3.09 -0.06 -2.99", "Ru 0.00 -0.06 -2.84", "Al -1.51 2.04 -2.99", "Al 1.51 2.04 -2.99", "Al 1.51 -2.16 -2.98", "Al -1.51 -2.16 -2.98"]}}, "lone_adatom": {"binding_against_the_free_atom_eV": {"PBEsol": 3.56, "r²SCAN+rVV10": 3.52, "RPBE": 2.7}, "in_PBEsol": {"each_atom's_nearest_in_the_slab_ang": ["Ru 2.66, Ru 2.66, Al 3.05, Al 3.05"], "heights_over_the_clean_slab's_highest_atom_but_H_ang": [2.17], "largest_move_of_a_slab_atom_but_H_ang": 0.07, "bader_charge_e": 0.29, "atoms'_Hirshfeld_moments_muB": [0.0], "moment_of_the_cell_muB": 0.0, "work_function_eV": 4.5}}, "free_atom's_unpaired_electrons": {"PBEsol": 1.0, "r²SCAN+rVV10": 1.0, "RPBE": 1.0}, "clean_slab_in_PBEsol": {"work_function_eV": 4.78}, "other_runs": "Those of the lone adatom, the clean slab and the other references are in this pair's record of two atoms, and each smaller cluster's in its own.", "notes_on_the_results": {"doubts": ["The program questioned the state or energy of the lone adatom in r²SCAN+rVV10 (unconfirmed_state), the flat cluster of 2 in r²SCAN+rVV10 (unconfirmed_state), the flat cluster in r²SCAN+rVV10 (unconfirmed_state), the heaped cluster in r²SCAN+rVV10 (unconfirmed_state) and the clean slab in r²SCAN+rVV10 (lower_energy_magnetic_state).", "The clean slab is magnetic in r²SCAN+rVV10, which may be an artefact, and the energies there include whatever of that magnetism the metal quenches."]}, "run_times": ["relaxations with a learned potential, and not DFT, 3 runs (67 atoms): 2 to 24 s each on one shared H100.", "search for a cluster's structures on the learned potential PET-MAD-S v1.6.0 (67 atoms): 404 s on 8 vCPUs (AMD EPYC).", "search for a cluster's structures on the learned potential PET-OMat-S v1.0.0 (67 atoms): 238 s on 8 vCPUs (AMD EPYC).", "PBEsol points of a first look at a cluster, in the DFT code, 8 runs (67 atoms): 9 to 22 s each on one H100.", "PBEsol points of a first look at a cluster (first steps chosen on PET-OMat-S v1.0.0, corrected to them), in the DFT code, 2 runs (67 atoms): 14 to 15 s each on one H100.", "PBEsol points of a first look at a cluster (first steps chosen on PET-MAD-S v1.6.0, corrected to them), in the DFT code (67 atoms): 16 s on one H100.", "PBEsol points that relax a cluster (first steps chosen on PET-OMat-S v1.0.0, corrected to them), in the DFT code (67 atoms): 21 s on one H100.", "PBEsol points that relax a cluster, with the search for lower states (first steps chosen on PET-OMat-S v1.0.0, corrected to them), in the DFT code (67 atoms): 23 s on one H100.", "PBEsol points that relax a cluster, with the search for lower states (first steps chosen on PET-MAD-S v1.6.0, corrected to them), in the DFT code (67 atoms): 32 s on one H100.", "r²SCAN+rVV10 points that relax a cluster, with the search for lower states (first steps chosen on PET-OMat-S v1.0.0, corrected to them), in the DFT code (67 atoms): 59 s on one H100.", "RPBE points that relax a cluster, with the search for lower states (first steps chosen on PET-OMat-S v1.0.0, corrected to them), in the DFT code (67 atoms): 26 s on one H100.", "PBEsol single points of a cluster lifted off its slab, with the search for lower states, in the DFT code, 2 runs (3 atoms): 9 s each on one H100.", "r²SCAN+rVV10 points that relax a cluster, with the search for lower states (first steps chosen on PET-MAD-S v1.6.0, corrected to them), in the DFT code (67 atoms): 61 s on one H100.", "RPBE points that relax a cluster, with the search for lower states (first steps chosen on PET-MAD-S v1.6.0, corrected to them), in the DFT code (67 atoms): 27 s on one H100."]}